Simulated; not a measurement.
{"formula": "Mo5Mn5Si6", "space_group": "Amm2", "property": "Bader charges", "method": {"name": "r²SCAN, with Bader's analysis of the density", "program": "our DFT code", "known_error": "In our tests on over 100 crystals, our DFT code's and VASP's mean charges of an element differed by 0.01 e in the median, and by about 0.3 e at most, in perchlorates, where our DFT code's match a calculation with all the electrons."}, "notes": ["Sites are numbered by element in the order of the structure's list, and are given only where an element's atoms differ by 0.05 e or more.", "A Bader charge is not an oxidation state: in a salt it's usually smaller, and in an alloy it also counts how the atoms share the space.", "Our own script averages the atoms' charges, and gives any maximum of the density on a bond between two like atoms of a non-metal or metalloid to those atoms.", "Electrons between the atoms, as in an electride, count as an atom's unless the density has a maximum there.", "The remaining notes are on the crystal's structure and ground state.", "r²SCAN can give a metal moments that are too large, or that the real one lacks, and can choose the wrong order."], "structure": {"cell": {"a": 4.862, "b": 12.297, "c": 7.055}, "sites": [["Mo", "2a", 0, 0, 0], ["Mo", "4d", 0, 0.1219, 0.3712], ["Mo", "4e", 0.5, 0.1202, 0.1256], ["Mn", "2b", 0.5, 0, 0.4747], ["Mn", "8f", 0.2501, 0.1671, 0.7485], ["Si", "2a", 0, 0, 0.6483], ["Si", "2b", 0.5, 0, 0.8372], ["Si", "4d", 0, 0.2018, 0.046], ["Si", "4e", 0.5, 0.2001, 0.4513]], "relaxed_in": "r²SCAN", "starting_structure": "a guess, made by putting other elements into another crystal's structure, and relaxing or resizing it with learned potentials"}, "values": {"mean_charges_e": {"Mo": 0.31, "Mn": 0.37, "Si": -0.56}, "charges_of_unlike_sites_e": {"Mn1": 0.52, "Mn2": 0.33, "Si1": -0.54, "Si2": -0.61, "Si3": -0.54, "Si4": -0.57}, "mean_basin_volumes_Å3": {"Mo": 15.2, "Mn": 10.6, "Si": 13.7}}, "ground_state": {"method": "r²SCAN", "program": "our DFT code", "energy_above_hull_meV_per_atom": 3, "magnetic_order": "ferromagnetic"}, "run_times": {"this_property": ["Our DFT code, r²SCAN single point with Bader charges (16 atoms, 420 k-points, spin-polarised): 83 s on 16 vCPUs (AMD EPYC)."]}}